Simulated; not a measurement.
{"formula": "BaGdO3", "space_group": "Imma", "property": "orbital make-up of the electronic states", "method": {"name": "r²SCAN, with Löwdin's projections of the states", "program": "our DFT code", "known_error": "In our tests on 61 crystals, our DFT code and VASP agreed within 0.05 eV on a centre and 1 point on a share nine times in ten, but another choice of orbitals often changes a share by 10 to 60% of itself, and typically moves a centre by 0.1 eV, or by 0.3 for an early metal's d and 0.7 for a metal's p."}, "notes": ["Our DFT code projects the states on free atoms' orbitals, made orthogonal by Löwdin's method, and our own script averages over energy, so counts and shares are approximate.", "A shell's centre is the mean energy of the middle 80% of its filled states, over all its element's atoms, and its marks are the means around their 10% and 90% points. Its count includes its share of the bonds, so a formally empty shell has one too.", "What a shell has below the lowest energy that is counted, as in the 2s bands of N, O and F, is left out, so its count can be short.", "r²SCAN puts Gd's filled 4f states about 3 eV too high, and its empty ones too low.", "Energies are from the Fermi level, and states are counted down to −12 eV, or −17 for Ba 5p. A shell may have gaps between its marks, so its centre is a mean and needn't be a level. Weight in a distant band can pull a mark far out, and the centre too.", "Densities of states are of both spins, and are converged to about 5%, except beside narrow peaks and in dips. Those at the Fermi level are averaged over about 0.1 eV, so beside a steep edge they take in its tail.", "The rest of the states lies in shells that aren't named, such as most elements' outer s, or in no orbital, as between the atoms. Most metals' empty p shells aren't projected on, so their neighbours' counts and shares take in part of that weight.", "The empty d shell of Ba is projected on for the shares, and not for the counts.", "The d shells of Ba and Gd are wide enough to take in part of the neighbours' states, so their weight in the filled states and at the Fermi level can be too high.", "These states are calculated without spin–orbit coupling, which would split Ba 5p and Gd 4f.", "The remaining notes are on the crystal's structure and ground state.", "Without a U, r²SCAN can turn an insulating oxide or halide with moments into a metal.", "r²SCAN can choose the wrong magnetic order in a metal."], "values": {"filled_shells": {"Ba 5p": {"electrons_per_atom": 5.9, "centre_eV": -10.7, "lower_mark_eV": -10.9, "upper_mark_eV": -10.2}, "Gd 5d": {"electrons_per_atom": 1.4, "centre_eV": -2.24, "lower_mark_eV": -4.4, "upper_mark_eV": -1.3}, "Gd 4f": {"electrons_per_atom": 7.0, "centre_eV": -2.46, "lower_mark_eV": -2.7, "upper_mark_eV": -1.6}, "O 2p": {"electrons_per_atom": 4.9, "centre_eV": -1.55, "lower_mark_eV": -2.8, "upper_mark_eV": -0.5}}, "states_at_the_fermi_level_per_eV_per_atom": 0.29, "mean_states_per_eV_per_atom_in_ranges_from_the_fermi_level": {"−1.5 to 0 eV": 1.16, "−0.3 to 0 eV": 0.39, "0 to 0.3 eV": 0.26, "0 to 1.5 eV": 0.13}, "shares_at_the_fermi_level_percent": {"O 2p": 80, "Gd 4f": 12, "Gd 5d": 3, "Ba 5d": 1, "the rest": 4}, "states_at_the_fermi_level_per_eV_per_atom_of_its_element": {"Ba 5d": 0.011, "Gd 5d": 0.039, "Gd 4f": 0.17, "O 2p": 0.38}}, "structure": {"cell": {"a": 6.159, "b": 8.713, "c": 6.236}, "sites": [["Ba", "4e", 0, 0.25, 0.4918], ["Gd", "4a", 0, 0, 0], ["O", "4e", 0, 0.25, 0.9237], ["O", "8g", 0.25, 0.0431, 0.25]], "relaxed_in": "r²SCAN", "starting_structure": "a guess, made by putting other elements into another crystal's structure, and relaxing or resizing it with learned potentials"}, "ground_state": {"method": "r²SCAN", "program": "our DFT code", "energy_above_hull_meV_per_atom": 121, "magnetic_order": "ferromagnetic"}, "notes_on_the_results": {"notes": ["Within 1.5 eV of the Fermi level the density of states, per eV and atom and averaged over about 0.1 eV, is highest (1.76) at −1.20 eV. It stays above half of that from −2.88 to −0.43 eV, which reaches beyond those 1.5 eV. Within 1.5 eV of the Fermi level it is lowest (0.000) at the upper end of that range."]}, "run_times": {"this_property": ["Our DFT code, r²SCAN single point with density of states, 2 runs (10 atoms, 7×7×7 k-mesh, 13×13×13 k-mesh for the density of states, spin-polarised): 58 to 60 s each on 16 vCPUs (AMD EPYC).", "Of these, the runs added for the analysis of the shells (methods run: r²SCAN) used 16 vCPU-minutes.", "Of these, the runs added for the analysis of the Fermi level (methods run: r²SCAN) used 15 vCPU-minutes.", "A calculation may also rest on runs that weren't added for it."]}}